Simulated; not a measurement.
{"property": "ideal tensile strength", "host": "Mo", "host_structure": "bcc", "load": "tension along [1 0 0]", "guest": "Ta on 1 of 16 Mo sites", "cell": "Mo15Ta", "series": ["The ideal strength of bcc Mo in tension along [1 0 0], with a guest on 1 of 16 Mo sites", "The ideal strength of bcc Mo in tension along [1 0 0], by its share of Ta on Mo sites"], "definition": "The crystal is stretched along [1 0 0], which is z, with its atoms and the other five stresses relaxed. The x axis is along [0 1 0]. The guests form an ordered, neutral superlattice, whether or not so much would dissolve. Its planes of guests can set the peak, so a random solution's strength may be quite different. The ideal strength is the first peak of the true stress against the engineering strain, along a path that keeps the cell's periodicity and the symmetry that the load leaves. It is an upper bound for a crystal with no defects, and real ones usually fail far below it.", "method": "r²SCAN, PBEsol and RPBE each relaxed the crystal and followed its own path, in VASP 6.6.1 (a patched build), in a cell of 16 atoms with 432 k-points and Methfessel–Paxton smearing of 0.2 eV. All values are from plane waves to 600 eV and the PAW datasets Mo_sv_GW and Ta_sv_GW. Stresses were corrected for the basis's Pulay stress. An optimiser of ours relaxed whatever the load's symmetry leaves free, until what was left should change the stress by about 1% or 0.02 GPa, though a point, even the peak, can be some 6% high where the crystal is about to give way. The highest point was then nudged, within that symmetry, and relaxed again more tightly. A fall of under 2% or 0.12 GPa isn't counted as a peak. The peak is the highest calculated point, so its strain can be off by half a step, and its stress can be about 2% low. The runs had no spin, and at the highest stress a start from parallel moments found no lower state. With no load, the cell was also relaxed from a shake, which found nothing over 0.015 eV lower. The pure host's path, on its own usual k-mesh, was tested near its highest stress, and further back if it was unstable there. The test took the phonons by finite displacements (Phonopy), at the 32 wavevectors of a supercell of 32 atoms with 216 k-points, and long waves in every direction from the elastic constants under that stress. It misses instabilities at other wavevectors, and any that has healed by that strain. Wavevectors are in the conventional cell's reciprocal vectors. There is no spin–orbit coupling, zero-point motion or temperature.", "known_errors": "Values of this sort haven't been checked against measurements. In a sample of cases, a finer k-mesh with less smearing moved most peaks by under 1%, but several metals' by up to 7%. Where a curve pauses, the mesh can also decide whether that pause counts as the first peak, and so change the value severalfold. Single points in a second code, our DFT code, on the same structures gave most peak stresses within 2%, and all over 1 GPa within 6%. A metal's first slope is less certain than its peak. In tests of a metal with a guest, the finer mesh moved changes from the pure host of under 20% by up to 2 percentage points, so a smaller change means little.", "peak_stress_GPa": {"r2SCAN": 31.2, "PBEsol": 29.9, "RPBE": 27.1}, "strain_at_the_peak_percent": {"r2SCAN": 13.4, "PBEsol": 12.5, "RPBE": 12.5}, "how_the_path_ends": {"r2SCAN, PBEsol and RPBE": "The stress passes through a smooth peak."}, "earlier_instability": "Whether a distortion that the path forbids sets in earlier wasn't tested. In r²SCAN, in the pure host, no tested phonon or long wave is clearly unstable at a strain of 12.5%, where the stress is 100% of its highest.", "pure_host_peak_stress_on_the_same_k_points_GPa": {"r2SCAN": 31.6, "PBEsol": 30.1, "RPBE": 27.4}, "agreement_on_the_change": "Every method is within 2 percentage points of zero.", "unstrained_crystal": {"space_group": "Pm-3m (221)", "conventional_cell_to_which_the_indices_refer_as_a_mean_over_the_supercell": {"r2SCAN": {"a_ang": 3.16}, "PBEsol": {"a_ang": 3.139}, "RPBE": {"a_ang": 3.185}}, "volume_that_the_guest_adds_good_to_about_1_r2SCAN_ang3": 2.1, "structure_r2SCAN": {"cell_ang": [[0.0, 6.32, 0.0], [6.32, 0.0, 0.0], [0.0, 0.0, -6.32]], "atoms_ang": ["Mo 1.589 4.731 -4.731", "Mo 4.731 1.589 -4.731", "Mo 0.000 0.000 -3.160", "Mo 1.589 1.589 -1.589", "Mo 3.160 0.000 0.000", "Mo 0.000 3.160 0.000", "Mo 1.589 1.589 -4.731", "Mo 3.160 3.160 -3.160", "Mo 4.731 1.589 -1.589", "Mo 1.589 4.731 -1.589", "Mo 3.160 3.160 0.000", "Mo 4.731 4.731 -4.731", "Mo 0.000 3.160 -3.160", "Mo 3.160 0.000 -3.160", "Mo 4.731 4.731 -1.589", "Ta 0.000 0.000 0.000"]}}, "path_r2SCAN": {"columns": ["strain_percent", "stress_GPa", "energy_meV_per_atom", "volume_change_percent", "strain_along_x_percent", "strain_along_y_percent", "the_Mo–Mo_bond_that_stretches_most_ang"], "rows": ["0.0 | 0.0 | 0.0 | 0.0 | 0.0 | 0.0 | 3.178", "1.0 | 3.95 | 1.9 | 0.5 | -0.2 | -0.2 | 3.211", "2.5 | 9.41 | 11.8 | 1.2 | -0.6 | -0.6 | 3.261", "5.0 | 17.5 | 44.5 | 2.4 | -1.2 | -1.2 | 3.346", "7.5 | 24.3 | 94.8 | 3.7 | -1.8 | -1.8 | 3.43", "10.0 | 29.0 | 158.1 | 4.7 | -2.4 | -2.4 | 3.515", "12.5 | 31.1 | 228.4 | 5.4 | -3.2 | -3.2 | 3.603", "13.4 | 31.2 | 255.7 | 5.5 | -3.5 | -3.5 | 3.65", "15.0 | 30.8 | 299.6 | 5.8 | -4.1 | -4.1 | 3.726", "17.5 | 29.4 | 367.5 | 5.9 | -5.0 | -5.0 | 3.856"]}, "path_PBEsol_strain_percent_and_stress_GPa": "0.0 0.01; 1.0 3.87; 2.5 9.21; 5.0 17.1; 7.5 23.8; 10.0 28.2; 12.5 29.9; 13.8 29.8; 15.0 28.7", "path_RPBE_strain_percent_and_stress_GPa": "0.0 0.0; 1.0 3.55; 2.5 8.39; 5.0 15.6; 7.5 21.5; 10.0 25.5; 12.5 27.1; 15.0 26.2", "at_the_highest_stress_r2SCAN": {"space_group": "P4/mmm (123)", "stresses_xx_yy_zz_yz_xz_xy_GPa_tension_positive": [-0.02, -0.02, 31.2, 0.0, 0.0, 0.0], "bonds_in_the_cell_with_their_lengths_unstrained_and_here_ang": ["4 Mo–Mo: 3.18 to 3.65", "2 Mo–Ta: 3.16 to 3.59", "6 Mo–Mo: 3.16 to 3.59", "4 Mo–Mo: 3.14 to 3.52", "8 Mo–Mo: 2.73 to 2.82", "16 Mo–Mo: 2.74 to 2.82", "8 Mo–Ta: 2.75 to 2.83", "4 more sets", "12 Mo–Mo: 3.16 to 3.05", "4 Mo–Ta: 3.16 to 3.05", "8 Mo–Mo: 3.18 to 3.06"], "structure": {"cell_ang": [[0.0, 6.096, 0.0], [6.096, 0.0, 0.0], [0.0, 0.0, -7.17]], "atoms_ang": ["Mo 1.530 4.566 -5.345", "Mo 4.566 1.530 -5.345", "Mo 0.000 0.000 -3.585", "Mo 1.530 1.530 -1.825", "Mo 3.048 0.000 0.000", "Mo 0.000 3.048 0.000", "Mo 1.530 1.530 -5.345", "Mo 3.048 3.048 -3.585", "Mo 4.566 1.530 -1.825", "Mo 1.530 4.566 -1.825", "Mo 3.048 3.048 0.000", "Mo 4.566 4.566 -5.345", "Mo 0.000 3.048 -3.585", "Mo 3.048 0.000 -3.585", "Mo 4.566 4.566 -1.825", "Ta 0.000 0.000 0.000"]}}, "run_times": ["r²SCAN relaxation of the crystal, in VASP, 2 runs (1 atoms): 29 to 178 s each on 16 vCPUs (AMD EPYC).", "r²SCAN relaxations of the crystal with its guest, in VASP (16 atoms): 1,346 s on 32 vCPUs (AMD EPYC).", "r²SCAN relaxations along the path, in VASP, 4 runs (16 atoms): 1,118 to 1,670 s each on 32 vCPUs (AMD EPYC, Intel Xeon).", "r²SCAN relaxations along the path, in VASP, 2 runs (1 atoms): 404 to 839 s each on 16 vCPUs (AMD EPYC).", "r²SCAN phonons and stiffness of the unstrained crystal, in VASP (32 atoms): 2,504 s on 32 vCPUs (Intel Xeon).", "r²SCAN phonons and stiffness of the strained crystal, in VASP (32 atoms): 2,670 s on 32 vCPUs (Intel Xeon).", "r²SCAN single point at the peak, and a trial of moments, in VASP (16 atoms): 907 s on 32 vCPUs (AMD EPYC).", "PBEsol relaxation of the crystal, in VASP (16 atoms): 471 s on 32 vCPUs (Intel Xeon).", "PBEsol relaxations along the path, in VASP, 3 runs (16 atoms): 1,205 to 1,862 s each on 32 vCPUs (AMD EPYC).", "PBEsol relaxation of the crystal, in VASP (1 atoms): 20 s on 16 vCPUs (AMD EPYC).", "PBEsol relaxations along the path, in VASP (1 atoms): 135 s on 16 vCPUs (AMD EPYC).", "RPBE relaxation of the crystal, in VASP (16 atoms): 528 s on 32 vCPUs (AMD EPYC).", "RPBE relaxations along the path, in VASP, 2 runs (16 atoms): 1,235 to 1,741 s each on 32 vCPUs (AMD EPYC, Intel Xeon).", "RPBE relaxation of the crystal, in VASP (1 atoms): 20 s on 16 vCPUs (AMD EPYC).", "RPBE relaxations along the path, in VASP (1 atoms): 184 s on 16 vCPUs (AMD EPYC)."]}